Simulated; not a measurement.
{"formula": "YMg5Pt", "space_group": "Cmcm", "property": "orbital make-up of the electronic states", "method": {"name": "r²SCAN, with Löwdin's projections of the states", "program": "our DFT code", "known_error": "In our tests on 61 crystals, our DFT code and VASP agreed within 0.05 eV on a centre and 1 point on a share nine times in ten, but another choice of orbitals often changes a share by 10 to 60% of itself, and typically moves a centre by 0.1 eV, or by 0.3 for an early metal's d and 0.7 for a metal's p."}, "notes": ["Our DFT code projects the states on free atoms' orbitals, made orthogonal by Löwdin's method, and our own script averages over energy, so counts and shares are approximate.", "A shell's centre is the mean energy of the middle 80% of its filled states, over all its element's atoms, and its marks are the means around their 10% and 90% points. Its count includes its share of the bonds, so a formally empty shell has one too.", "Energies are from the Fermi level, and states are counted down to −12 eV, or −17 for Y 4d. A shell may have gaps between its marks, so its centre is a mean and needn't be a level. Weight in a distant band can pull a mark far out, and the centre too.", "Densities of states are of both spins, and are converged to about 5%, except beside narrow peaks and in dips. Those at the Fermi level are averaged over about 0.1 eV, so beside a steep edge they take in its tail.", "The d shell of Y is wide enough to take in part of the neighbours' states, so its weight in the filled states and at the Fermi level can be too high.", "These states are calculated without spin–orbit coupling, which would split Pt 5d."], "caution": "Some of these results are doubtful; see the notes after them.", "structure": {"cell": {"a": 4.418, "b": 10.046, "c": 13.84}, "sites": [["Y", "4c", 0, 0.1125, 0.25], ["Mg", "4a", 0, 0, 0], ["Mg", "8f", 0, 0.2954, 0.5749], ["Mg", "8f", 0, 0.4024, 0.1415], ["Pt", "4c", 0, 0.8216, 0.25]], "relaxed_in": "r²SCAN", "starting_structure": "a guess, made by putting other elements into another crystal's structure, and relaxing or resizing it with learned potentials"}, "values": {"filled_shells": {"Y 4d": {"electrons_per_atom": 2.5, "centre_eV": -2.05, "lower_mark_eV": -4.4, "upper_mark_eV": -0.3}, "Pt 5d": {"electrons_per_atom": 9.3, "centre_eV": -3.59, "lower_mark_eV": -4.1, "upper_mark_eV": -2.6}}, "states_at_the_fermi_level_per_eV_per_atom": 0.41, "mean_states_per_eV_per_atom_in_ranges_from_the_fermi_level": {"−1.5 to 0 eV": 0.43, "−0.3 to 0 eV": 0.4, "0 to 0.3 eV": 0.47, "0 to 1.5 eV": 0.52}, "shares_at_the_fermi_level_percent": {"Y 4d": 33, "Pt 5d": 5, "the rest": 62}, "states_at_the_fermi_level_per_eV_per_atom_of_its_element": {"Y 4d": 0.96, "Pt 5d": 0.15}}, "ground_state": {"method": "r²SCAN", "program": "our DFT code", "energy_above_hull_meV_per_atom": 3, "magnetic_order": "none"}, "notes_on_the_results": {"notes": ["Within 1.5 eV of the Fermi level the density of states, per eV and atom and averaged over about 0.1 eV, is highest (0.71) at +1.45 eV. Within 1.5 eV of the Fermi level it is lowest (0.36) at the lower end of that range.", "The rest of the states lies in shells that aren't named, such as most elements' outer s, or in no orbital, as between the atoms. At the Fermi level it is so large that the named shells are a poor description. Most metals' empty p shells aren't projected on, so their neighbours' counts and shares take in part of that weight."]}, "run_times": {"this_property": ["Our DFT code, r²SCAN single point with density of states (14 atoms, 243 k-points, 1,280-point k-mesh for the density of states): 37 s on 16 vCPUs (AMD EPYC)."]}}